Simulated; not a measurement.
{"material": "R-3 CrGeTe₃(0001) on P-3m1 CaMg₂Sb₂(0001)", "family": "junctions of semiconductors and insulators", "design": {"substrate": "CaMg2Sb2", "film": "CrGeTe3", "fit": 1}, "method": "One abrupt interface between two stoichiometric slabs in vacuum, at 0 K, with the film strained to the substrate. Indices are on the axes of each space group's standard setting. Each crystal was relaxed beforehand in r²SCAN+rVV10 in VASP. The learned potential PET-MAD ranked its faces and endings, and with D3 chose the arrangement, and but for magnetic metals and some other magnets set the film's thinning and inner displacements and each slab's far face, which DFT holds as they are. r²SCAN+rVV10 in our DFT code (PAW, 480 eV, dipole correction) relaxed up to 6 Å on each side of the interface, and the same atoms of each slab alone, for up to three pairs of endings. The values are those of the pair with the highest work of separation less the cost of its two cuts, which is the potential's less what the bare slabs gain in DFT. Band edges are those of the unstrained bulk crystals in HSE06, plus any spin–orbit shift, lined up by the atoms' potentials in each slab's middle, and followed to the interface along any field there. The spin–orbit shifts of CrGeTe₃ are HSE06's own, on that build. They're how far the whole zone's edges move, against the mean potential, when the coupling is turned on. The spin–orbit shifts of CaMg₂Sb₂ are from r²SCAN in VASP.", "check_against_measurements": {"summary": "The valence offsets were compared with published measurements on 103 pairs, whatever face was measured, and the conduction offsets on 40, many of them derived from measured gaps. They were 0.91 and 0.93 eV off (root mean square). Half of the valence offsets were within 0.38 eV, but 19 missed by over 1 eV, and the worst by 3.9 eV. Sorted afterwards, those with a face that is said to be made neutral by a partly filled plane, or with a warning of a field, did no better than predicting no change, and those with a gap of over 6 eV were about 1.2 eV off. The work and the dipole are unchecked. About a fifth of the library was added after this comparison: most of its magnets, ordered alloys and semimetals, every crystal of over 24 atoms, and those with Pr, Nd or a noble gas.", "properties": {"valence offset": {"bar": "missed, with a mean error in a change of 0.92 eV, against a bar of 0.35 and 1.76 for predicting no change", "least_change_taken_as_resolved": "0.95 eV"}, "conduction offset": {"bar": "missed, with a mean error in a change of 0.70 eV, against a bar of 0.35 and 1.42 for predicting no change", "least_change_taken_as_resolved": "0.95 eV"}}}, "known_limit": "Our DFT code often warns that a k-mesh, which is shifted off Γ, lacks the crystal's symmetry. For 107 bulk crystals with that warning, the HSE06 gaps were within 0.1 eV of VASP's. Its effect on the slabs is untested.", "warnings": ["HSE06 can miss a magnet's gap by over 1 eV. It makes those of iron(III)'s and chromium(III)'s oxides too wide, and those of manganese(II)'s compounds too narrow.", "Nothing tests how far the two crystals would react in time, or whether this interface could be grown. Other faces, endings or oxygen contents can give very different values."], "caution": "Some of these results are doubtful; see the notes after them.", "substrate": {"formula": "CaMg2Sb2", "space_group": "P-3m1", "lattice_lengths_A": [4.652, 4.652, 7.538], "face": "(0001)", "cells_in_the_ending": 1, "outer_planes_before_relaxing": "Mg, Sb at 0.9 Å, Ca at 2.8 Å", "on_the_relaxed_bare_face": "each element's outermost atom lies at a depth of 0.0 Å for Mg, 0.6 Å for Sb and 2.6 Å for Ca", "hse06_gap_eV": 1.17, "r2scan_rvv10_gap_without_spin_orbit_coupling_eV": 1.15, "spin_orbit_coupling_included": true, "bare_ionisation_energy_eV": 3.88, "bare_electron_affinity_eV": 2.71}, "film": {"formula": "CrGeTe3", "space_group": "R-3", "lattice_lengths_A": [6.875, 6.875, 20.793], "face": "(0001)", "cells_in_the_ending": 1, "outer_planes_before_relaxing": "Te₃, Ge at 0.5 Å, Cr₂ at 1.7 Å, Ge at 2.9 Å", "on_the_relaxed_bare_face": "each element's outermost atom lies at a depth of 0.0 Å for Te, 0.5 Å for Ge and 1.7 Å for Cr", "note": "The lattice lengths are the unstrained crystal's, and the bare levels the strained film's.", "hse06_gap_eV": 0.55, "r2scan_rvv10_gap_without_spin_orbit_coupling_eV": 0.65, "spin_orbit_coupling_included": true, "bare_ionisation_energy_eV": 5.22, "bare_electron_affinity_eV": 4.66}, "fit": "3 cells of CrGeTe₃(0001) on 7 of CaMg₂Sb₂(0001), with [10-10] along [5-4-10], in 131.2 Å² and 225 atoms; the film is strained by +3.4% and +3.4% in the plane and −3.7% along its normal", "values": {"valence_offset_eV": -0.5, "conduction_offset_eV": -1.12, "work_of_separation_J_per_m2": 0.4, "shortest_distance_across_A": 2.95, "interface_dipole_eV": 0.84, "alignment": "staggered (type II), with the lower conduction edge in CrGeTe₃ and the higher valence edge in CaMg₂Sb₂"}, "standard_errors": {"valence_offset_eV": 0.2, "conduction_offset_eV": 0.2, "interface_dipole_eV": 0.2}, "definitions": {"valence_offset_eV": "The film's valence edge less the substrate's.", "conduction_offset_eV": "The film's conduction edge less the substrate's.", "work_of_separation_J_per_m2": "The energy to part the interface into two relaxed slabs, with the film still strained.", "shortest_distance_across_A": "The shortest distance between an atom of the substrate and one of the film.", "interface_dipole_eV": "How far joining raises the film's levels against the substrate's, from where a common vacuum level puts them.", "standard_errors": "Rough allowances for tied endings, a field in a slab, charge in r²SCAN's bands or a semimetal's gap on the k-mesh. They aren't statistical, and leave out the method's own error."}, "search": ["the learned potential PET-MAD, with D3's dispersion, relaxed 32 placings, and has a work of separation of 0.46 J/m² for this one", "CaMg₂Sb₂ ends, before relaxing and in one cell of its face, in Mg, Sb at 0.9 Å, Ca at 2.8 Å", "CrGeTe₃ ends, before relaxing and in one cell of its face, in Te₃, Ge at 0.5 Å, Cr₂ at 1.7 Å, Ge at 2.9 Å", "the potential has no spin, and was given Al in place of Cr", "in the search, magnetic CrGeTe₃ kept its bulk's structure throughout"], "other_endings": [], "bonding": "shortest distance across 2.95 Å (Te–Mg, the film's atom first); contacts within 1.17 times their covalent radii and 0.7 Å of both atoms' shortest: Te–Mg 3.8 per nm² at 2.95–3.26 Å", "magnetism": ["bulk CrGeTe₃ is ferromagnetic, with 3.3 µB on Cr and 3.0 µB for each formula unit, which came lowest from 8 collinear starts in VASP's r²SCAN before it was relaxed, though another nearly ties with it; longer and non-collinear orders weren't tried, and the real crystal's may differ", "in our DFT code's spheres, which differ from VASP's, its magnetic atoms nearest the interface have 3.4 µB on Cr, against 3.3 µB on Cr at the bare face; inside the slab they have 3.2 to 3.3 µB on Cr", "CrGeTe₃'s spin–orbit shifts are for one arbitrary direction of its spins", "with spins started as in the bulk, the joined cell has 72.5 µB, and its parts 72.0"], "moments_of_the_structures_atoms_bohr_magnetons": [-0.0, -0.0, -0.0, -0.0, -0.0, -0.0, -0.0, -0.0, -0.0, -0.0, -0.0, -0.01, -0.0, -0.03, 0.0, -0.0, -0.0, -0.0, -0.0, -0.0, -0.0, -0.0, -0.0, -0.0, -0.0, -0.0, -0.01, -0.0, -0.05, 0.0, -0.0, -0.0, -0.0, -0.0, -0.0, -0.0, -0.0, -0.0, -0.0, -0.0, -0.0, -0.01, -0.01, -0.03, 0.0, -0.0, -0.0, -0.0, -0.0, -0.0, -0.0, -0.0, -0.0, -0.0, -0.0, -0.0, -0.01, -0.0, -0.03, 0.0, -0.0, -0.0, -0.0, -0.0, -0.0, -0.0, -0.0, -0.0, -0.0, -0.0, -0.0, -0.01, -0.01, -0.04, 0.0, -0.0, -0.0, -0.0, -0.0, -0.0, -0.0, -0.0, -0.0, -0.0, -0.0, -0.0, -0.01, -0.0, -0.03, 0.0, -0.0, -0.0, -0.0, -0.0, -0.0, -0.0, -0.0, -0.0, -0.0, -0.0, -0.0, -0.01, -0.01, -0.03, 0.0, -0.11, -0.11, -0.11, 0.04, 3.25, 3.24, 0.04, -0.11, -0.11, -0.11, -0.11, -0.11, -0.11, 0.04, 3.25, 3.25, 0.04, -0.11, -0.11, -0.11, -0.11, -0.11, -0.11, 0.04, 3.26, 3.25, 0.04, -0.11, -0.11, -0.11, -0.1, -0.1, -0.11, 0.04, 3.38, 3.35, 0.04, -0.09, -0.09, -0.1, -0.11, -0.11, -0.11, 0.04, 3.25, 3.24, 0.04, -0.11, -0.11, -0.11, -0.11, -0.11, -0.11, 0.04, 3.25, 3.25, 0.04, -0.11, -0.11, -0.11, -0.11, -0.11, -0.11, 0.04, 3.26, 3.25, 0.04, -0.11, -0.11, -0.11, -0.11, -0.12, -0.11, 0.04, 3.36, 3.36, 0.04, -0.09, -0.1, -0.12, -0.11, -0.11, -0.11, 0.04, 3.25, 3.24, 0.04, -0.11, -0.11, -0.11, -0.11, -0.11, -0.11, 0.04, 3.25, 3.25, 0.04, -0.11, -0.11, -0.11, -0.11, -0.11, -0.11, 0.04, 3.26, 3.25, 0.04, -0.11, -0.11, -0.11, -0.11, -0.11, -0.11, 0.04, 3.35, 3.35, 0.04, -0.09, -0.09, -0.08], "structure": {"cell_A": [[-2.326, 12.086, 0.0], [-9.304, -8.057, 0.0], [0.0, 0.0, 60.48]], "symbols": "Mg Sb Ca Sb Mg Mg Sb Ca Sb Mg Mg Sb Ca Sb Mg Mg Sb Ca Sb Mg Mg Sb Ca Sb Mg Mg Sb Ca Sb Mg Mg Sb Ca Sb Mg Mg Sb Ca Sb Mg Mg Sb Ca Sb Mg Mg Sb Ca Sb Mg Mg Sb Ca Sb Mg Mg Sb Ca Sb Mg Mg Sb Ca Sb Mg Mg Sb Ca Sb Mg Mg Sb Ca Sb Mg Mg Sb Ca Sb Mg Mg Sb Ca Sb Mg Mg Sb Ca Sb Mg Mg Sb Ca Sb Mg Mg Sb Ca Sb Mg Mg Sb Ca Sb Mg Te Te Te Ge Cr Cr Ge Te Te Te Te Te Te Ge Cr Cr Ge Te Te Te Te Te Te Ge Cr Cr Ge Te Te Te Te Te Te Ge Cr Cr Ge Te Te Te Te Te Te Ge Cr Cr Ge Te Te Te Te Te Te Ge Cr Cr Ge Te Te Te Te Te Te Ge Cr Cr Ge Te Te Te Te Te Te Ge Cr Cr Ge Te Te Te Te Te Te Ge Cr Cr Ge Te Te Te Te Te Te Ge Cr Cr Ge Te Te Te Te Te Te Ge Cr Cr Ge Te Te Te Te Te Te Ge Cr Cr Ge Te Te Te", "substrate_atoms": 105, "positions_from_the_learned_potential_A": [[-4.65, -2.68, 6.95], [-6.98, -1.34, 7.55], [-6.97, -4.03, 9.5], [-4.65, -2.69, 11.33], [-6.98, -1.34, 12.26], [-4.65, -2.69, 14.23], [-6.98, -1.34, 15.16], [-6.98, -4.03, 17.01], [-4.65, -2.69, 18.87], [-6.98, -1.34, 19.79], [-4.65, -2.69, 21.77], [-6.98, -1.35, 22.66], [-6.95, -4.07, 24.56], [-4.63, -2.72, 26.41], [-6.97, -1.43, 27.18], [-6.98, 1.35, 6.95], [-9.3, 2.69, 7.55], [-9.3, 0.0, 9.5], [-6.98, 1.34, 11.33], [-9.3, 2.69, 12.26], [-6.98, 1.34, 14.23], [-9.3, 2.69, 15.16], [-9.3, -0.0, 17.01], [-6.98, 1.34, 18.87], [-9.3, 2.69, 19.79], [-6.98, 1.34, 21.77], [-9.3, 2.69, 22.67], [-9.31, 0.01, 24.54], [-6.96, 1.32, 26.34], [-9.36, 2.62, 27.19], [-2.33, 1.35, 6.95], [-4.65, 2.69, 7.55], [-4.65, 0.0, 9.5], [-2.33, 1.34, 11.33], [-4.65, 2.69, 12.26], [-2.33, 1.34, 14.23], [-4.65, 2.69, 15.16], [-4.65, -0.0, 17.01], [-2.33, 1.34, 18.87], [-4.65, 2.69, 19.79], [-2.33, 1.34, 21.77], [-4.66, 2.69, 22.67], [-4.64, -0.03, 24.56], [-2.35, 1.37, 26.31], [-4.63, 2.76, 27.24], [-4.65, 5.38, 6.95], [-6.98, 6.72, 7.55], [-6.97, 4.03, 9.5], [-4.65, 5.37, 11.33], [-6.98, 6.71, 12.26], [-4.65, 5.37, 14.23], [-6.98, 6.71, 15.16], [-6.98, 4.03, 17.01], [-4.65, 5.37, 18.87], [-6.98, 6.71, 19.79], [-4.65, 5.37, 21.77], [-6.98, 6.7, 22.67], [-6.97, 4.04, 24.59], [-4.64, 5.43, 26.4], [-7.02, 6.65, 27.32], [-9.31, 5.38, 6.95], [-9.3, -5.37, 7.55], [-11.63, 4.03, 9.5], [-9.3, 5.37, 11.33], [-9.3, -5.37, 12.26], [-9.3, 5.37, 14.23], [-9.3, -5.37, 15.16], [0.0, 0.0, 17.01], [-9.3, 5.37, 18.87], [-9.3, -5.37, 19.79], [-9.3, 5.37, 21.77], [-9.3, -5.37, 22.66], [-0.02, 0.0, 24.56], [-9.35, 5.33, 26.4], [-9.35, -5.35, 27.21], [-9.31, -2.68, 6.95], [-2.33, 6.72, 7.55], [-2.32, 4.03, 9.5], [-9.3, -2.69, 11.33], [-2.33, 6.71, 12.26], [-9.3, -2.69, 14.23], [-2.33, 6.71, 15.16], [-2.33, 4.03, 17.01], [-9.3, -2.69, 18.87], [-2.33, 6.71, 19.79], [-9.3, -2.69, 21.77], [-2.33, 6.72, 22.66], [-2.35, 4.04, 24.54], [-9.29, -2.71, 26.27], [-2.23, 6.73, 27.21], [-2.33, 9.4, 6.95], [-2.33, -1.34, 7.55], [-4.65, 8.06, 9.5], [-2.33, 9.4, 11.33], [-2.33, -1.34, 12.26], [-2.33, 9.4, 14.23], [-2.33, -1.34, 15.16], [-4.65, 8.06, 17.01], [-2.33, 9.4, 18.87], [-2.33, -1.34, 19.79], [-2.33, 9.4, 21.77], [-2.33, -1.34, 22.66], [-4.67, 8.06, 24.55], [-2.38, 9.39, 26.34], [-2.37, -1.28, 27.32], [-1.12, 0.46, 53.53], [-2.32, 8.78, 53.53], [-3.82, -2.4, 53.53], [-3.2, 6.31, 53.01], [-3.97, 10.33, 51.89], [-9.4, 0.93, 51.84], [-3.2, 6.31, 50.72], [-2.95, 0.07, 50.2], [-11.05, 2.49, 50.2], [-4.9, 8.3, 50.2], [-1.9, 4.49, 46.85], [-5.42, 6.09, 46.85], [-2.27, 8.34, 46.85], [-3.97, 10.33, 46.34], [-7.07, 7.65, 45.21], [-3.2, 6.31, 45.17], [-3.97, 10.33, 44.04], [-3.72, 4.1, 43.53], [-4.85, 7.86, 43.53], [-10.32, -1.1, 43.53], [-2.67, 8.52, 40.18], [-3.87, -1.97, 40.18], [-0.72, 0.28, 40.18], [-7.07, 7.65, 39.66], [-3.2, 6.31, 38.54], [-3.97, 10.33, 38.49], [-7.07, 7.65, 37.37], [-4.5, 8.12, 36.85], [-10.28, -1.54, 36.85], [-4.12, 4.27, 36.85], [-1.12, 0.46, 33.5], [-2.32, 8.78, 33.5], [-3.82, -2.4, 33.5], [-3.2, 6.31, 32.99], [-3.97, 10.33, 31.86], [-9.4, 0.93, 31.82], [-3.2, 6.31, 30.69], [-2.95, 0.07, 30.18], [-11.05, 2.49, 30.18], [-4.9, 8.3, 30.18], [-5.78, 5.83, 53.53], [-4.65, 2.06, 53.53], [-8.47, 2.97, 53.53], [-5.52, -0.41, 53.01], [-6.3, 3.62, 51.89], [-2.42, 2.28, 51.84], [-5.52, -0.41, 50.72], [-7.6, 5.44, 50.2], [-4.07, 3.84, 50.2], [-7.22, 1.59, 50.2], [-4.22, -2.23, 46.85], [-7.75, -0.62, 46.85], [-4.6, 1.63, 46.85], [-6.3, 3.62, 46.34], [-9.4, 0.93, 45.21], [-5.52, -0.41, 45.17], [-6.3, 3.62, 44.04], [-6.05, -2.62, 43.53], [-7.18, 1.15, 43.53], [-3.35, 0.24, 43.53], [-5.0, 1.8, 40.18], [-8.52, 3.4, 40.18], [-5.37, 5.65, 40.18], [-9.4, 0.93, 39.66], [-5.52, -0.41, 38.54], [-6.3, 3.62, 38.49], [-9.4, 0.93, 37.37], [-6.82, 1.41, 36.85], [-3.3, -0.19, 36.85], [-6.45, -2.44, 36.85], [-5.78, 5.83, 33.5], [-4.65, 2.06, 33.5], [-8.47, 2.97, 33.5], [-5.52, -0.41, 32.99], [-6.3, 3.62, 31.86], [-2.42, 2.28, 31.82], [-5.52, -0.41, 30.69], [-7.6, 5.44, 30.18], [-4.07, 3.84, 30.18], [-7.22, 1.59, 30.18], [-8.1, -0.88, 53.53], [-6.97, -4.65, 53.53], [-1.5, 4.31, 53.53], [-10.17, 4.96, 53.01], [-8.62, -3.09, 51.89], [-7.07, 7.65, 51.84], [-10.17, 4.96, 50.72], [-9.92, -1.28, 50.2], [-6.4, -2.88, 50.2], [-9.55, -5.13, 50.2], [-8.88, 3.15, 46.85], [-0.77, 0.72, 46.85], [-6.92, -5.09, 46.85], [-8.62, -3.09, 46.34], [-2.42, 2.28, 45.21], [-10.17, 4.96, 45.17], [-8.62, -3.09, 44.04], [-10.7, 2.75, 43.53], [-9.5, -5.56, 43.53], [-8.0, 5.62, 43.53], [-7.33, -4.91, 40.18], [-1.54, 4.75, 40.18], [-7.7, -1.06, 40.18], [-2.42, 2.28, 39.66], [-10.17, 4.96, 38.54], [-8.62, -3.09, 38.49], [-2.42, 2.28, 37.37], [-9.15, -5.3, 36.85], [-7.95, 5.18, 36.85], [-11.1, 2.93, 36.85], [-8.1, -0.88, 33.5], [-6.97, -4.65, 33.5], [-1.5, 4.31, 33.5], [-10.17, 4.96, 32.99], [-8.62, -3.09, 31.86], [-7.07, 7.65, 31.82], [-10.17, 4.96, 30.69], [-9.92, -1.28, 30.18], [-6.4, -2.88, 30.18], [-9.55, -5.13, 30.18]], "relaxed_positions_A": [[-4.65, -2.68, 6.95], [-6.98, -1.34, 7.55], [-6.97, -4.03, 9.5], [-4.65, -2.69, 11.33], [-6.98, -1.34, 12.26], [-4.65, -2.69, 14.23], [-6.98, -1.34, 15.16], [-6.98, -4.03, 17.01], [-4.65, -2.69, 18.87], [-6.98, -1.34, 19.79], [-4.65, -2.69, 21.77], [-6.98, -1.34, 22.69], [-6.96, -4.06, 24.55], [-4.63, -2.72, 26.42], [-6.97, -1.43, 27.19], [-6.98, 1.35, 6.95], [-9.3, 2.69, 7.55], [-9.3, 0.0, 9.5], [-6.98, 1.34, 11.33], [-9.3, 2.69, 12.26], [-6.98, 1.34, 14.23], [-9.3, 2.69, 15.16], [-9.3, 0.0, 17.01], [-6.98, 1.34, 18.87], [-9.3, 2.69, 19.79], [-6.98, 1.34, 21.77], [-9.3, 2.69, 22.7], [-9.31, 0.01, 24.54], [-6.96, 1.32, 26.46], [-9.37, 2.64, 27.22], [-2.33, 1.35, 6.95], [-4.65, 2.69, 7.55], [-4.65, 0.0, 9.5], [-2.33, 1.34, 11.33], [-4.65, 2.69, 12.26], [-2.33, 1.34, 14.23], [-4.65, 2.69, 15.16], [-4.65, 0.0, 17.01], [-2.33, 1.34, 18.87], [-4.65, 2.69, 19.79], [-2.33, 1.34, 21.77], [-4.66, 2.68, 22.69], [-4.65, -0.02, 24.56], [-2.34, 1.36, 26.34], [-4.61, 2.75, 27.25], [-4.65, 5.38, 6.95], [-6.98, 6.72, 7.55], [-6.97, 4.03, 9.5], [-4.65, 5.37, 11.33], [-6.98, 6.71, 12.26], [-4.65, 5.37, 14.23], [-6.98, 6.71, 15.16], [-6.98, 4.03, 17.01], [-4.65, 5.37, 18.87], [-6.98, 6.71, 19.79], [-4.65, 5.37, 21.77], [-6.98, 6.71, 22.69], [-6.98, 4.04, 24.59], [-4.64, 5.43, 26.44], [-7.0, 6.67, 27.31], [-9.31, 5.38, 6.95], [-9.3, -5.37, 7.55], [-11.63, 4.03, 9.5], [-9.3, 5.37, 11.33], [-9.3, -5.37, 12.26], [-9.3, 5.37, 14.23], [-9.3, -5.37, 15.16], [0.0, 0.0, 17.01], [-9.3, 5.37, 18.87], [-9.3, -5.37, 19.79], [-9.3, 5.37, 21.77], [-9.3, -5.37, 22.68], [-0.02, 0.0, 24.55], [-9.34, 5.34, 26.44], [-9.34, -5.35, 27.21], [-9.31, -2.68, 6.95], [-2.33, 6.72, 7.55], [-2.32, 4.03, 9.5], [-9.3, -2.69, 11.33], [-2.33, 6.71, 12.26], [-9.3, -2.69, 14.23], [-2.33, 6.71, 15.16], [-2.33, 4.03, 17.01], [-9.3, -2.69, 18.87], [-2.33, 6.71, 19.79], [-9.3, -2.69, 21.77], [-2.33, 6.72, 22.68], [-2.34, 4.04, 24.54], [-9.29, -2.7, 26.29], [-2.24, 6.72, 27.19], [-2.33, 9.4, 6.95], [-2.33, -1.34, 7.55], [-4.65, 8.06, 9.5], [-2.33, 9.4, 11.33], [-2.33, -1.34, 12.26], [-2.33, 9.4, 14.23], [-2.33, -1.34, 15.16], [-4.65, 8.06, 17.01], [-2.33, 9.4, 18.87], [-2.33, -1.34, 19.79], [-2.33, 9.4, 21.77], [-2.33, -1.34, 22.68], [-4.67, 8.05, 24.54], [-2.39, 9.39, 26.38], [-2.36, -1.3, 27.28], [-1.12, 0.46, 53.54], [-2.32, 8.78, 53.54], [-3.82, -2.4, 53.54], [-3.19, 6.31, 53.02], [-3.97, 10.33, 51.89], [-9.4, 0.93, 51.85], [-3.19, 6.31, 50.73], [-2.94, 0.07, 50.21], [-11.05, 2.49, 50.21], [-4.89, 8.3, 50.21], [-1.9, 4.49, 46.86], [-5.42, 6.09, 46.86], [-2.27, 8.34, 46.86], [-3.97, 10.33, 46.34], [-7.07, 7.65, 45.22], [-3.19, 6.31, 45.18], [-3.97, 10.33, 44.05], [-3.72, 4.1, 43.54], [-4.85, 7.86, 43.54], [-10.32, -1.1, 43.54], [-2.67, 8.52, 40.18], [-3.87, -1.97, 40.18], [-0.72, 0.28, 40.18], [-7.07, 7.65, 39.67], [-3.19, 6.31, 38.54], [-3.97, 10.33, 38.5], [-7.07, 7.65, 37.37], [-4.49, 8.12, 36.86], [-10.27, -1.54, 36.86], [-4.12, 4.27, 36.86], [-1.06, 0.44, 33.48], [-2.36, 8.72, 33.5], [-3.84, -2.37, 33.49], [-3.21, 6.29, 33.0], [-3.96, 10.3, 31.84], [-9.42, 0.95, 31.86], [-3.24, 6.29, 30.61], [-3.0, -0.01, 30.13], [-10.94, 2.56, 30.11], [-4.89, 8.27, 30.11], [-5.77, 5.83, 53.54], [-4.64, 2.06, 53.54], [-8.47, 2.97, 53.54], [-5.52, -0.41, 53.02], [-6.3, 3.62, 51.89], [-2.42, 2.28, 51.85], [-5.52, -0.41, 50.73], [-7.59, 5.44, 50.21], [-4.07, 3.84, 50.21], [-7.22, 1.59, 50.21], [-4.22, -2.23, 46.86], [-7.74, -0.62, 46.86], [-4.59, 1.63, 46.86], [-6.3, 3.62, 46.34], [-9.4, 0.93, 45.22], [-5.52, -0.41, 45.18], [-6.3, 3.62, 44.05], [-6.04, -2.62, 43.54], [-7.17, 1.15, 43.54], [-3.34, 0.24, 43.54], [-5.0, 1.8, 40.18], [-8.52, 3.4, 40.18], [-5.37, 5.65, 40.18], [-9.4, 0.93, 39.67], [-5.52, -0.41, 38.54], [-6.3, 3.62, 38.5], [-9.4, 0.93, 37.37], [-6.82, 1.41, 36.86], [-3.3, -0.19, 36.86], [-6.44, -2.44, 36.86], [-5.74, 5.86, 33.51], [-4.64, 2.01, 33.51], [-8.48, 3.02, 33.51], [-5.53, -0.41, 33.05], [-6.27, 3.62, 31.88], [-2.41, 2.24, 31.8], [-5.54, -0.4, 30.65], [-7.59, 5.49, 30.16], [-4.05, 3.8, 30.16], [-7.23, 1.57, 30.24], [-8.1, -0.88, 53.54], [-6.97, -4.65, 53.54], [-1.49, 4.31, 53.54], [-10.17, 4.96, 53.02], [-8.62, -3.09, 51.89], [-7.07, 7.65, 51.85], [-10.17, 4.96, 50.73], [-9.92, -1.28, 50.21], [-6.4, -2.88, 50.21], [-9.55, -5.13, 50.21], [-8.87, 3.15, 46.86], [-0.77, 0.72, 46.86], [-6.92, -5.09, 46.86], [-8.62, -3.09, 46.34], [-2.42, 2.28, 45.22], [-10.17, 4.96, 45.18], [-8.62, -3.09, 44.05], [-10.69, 2.75, 43.54], [-9.5, -5.56, 43.54], [-8.0, 5.62, 43.54], [-7.32, -4.91, 40.18], [-1.54, 4.75, 40.18], [-7.7, -1.06, 40.18], [-2.42, 2.28, 39.67], [-10.17, 4.96, 38.54], [-8.62, -3.09, 38.5], [-2.42, 2.28, 37.37], [-9.14, -5.3, 36.86], [-7.95, 5.18, 36.86], [-11.1, 2.93, 36.86], [-8.09, -0.89, 33.5], [-6.99, -4.64, 33.49], [-1.53, 4.33, 33.48], [-10.15, 4.99, 33.05], [-8.65, -3.07, 31.82], [-7.07, 7.68, 31.81], [-10.12, 4.98, 30.66], [-10.01, -1.23, 30.12], [-6.45, -2.79, 30.1], [-9.51, -5.18, 30.15]], "largest_force_eV_per_A": 0.057}, "notes_on_the_results": {"warnings": ["In r²SCAN's narrower gaps the two crystals' bands overlap, so charge that passes between them may make the offsets too small.", "The comparison with measurements had no search of the whole zone, and took every spin–orbit shift from r²SCAN, so it doesn't test how the edges of CrGeTe₃ are found here."]}, "run_times": ["structure search with the learned potential PET-MAD and D3 (225 atoms): 101 s on 16 vCPUs (AMD EPYC).", "r²SCAN+rVV10 potentials and edges of a bulk crystal in our DFT code, 2 runs (5 to 10 atoms): 6 to 16 s each on 16 vCPUs (AMD EPYC, Intel Xeon).", "HSE06 band edges of a bulk crystal in our DFT code, 2 runs (5 to 10 atoms): 7 to 57 s each on 16 vCPUs (AMD EPYC, Intel Xeon).", "r²SCAN+rVV10 relaxation of a slab in our DFT code (225 atoms): 4,698 s on 60 vCPUs (Intel Xeon).", "r²SCAN+rVV10 single point of a slab in our DFT code (225 atoms): 573 s on 60 vCPUs (Intel Xeon).", "r²SCAN+rVV10 relaxation of a slab in our DFT code, 2 runs (105 to 120 atoms): 126 to 819 s each on 16 vCPUs (Intel Xeon).", "r²SCAN+rVV10 single point of a slab in our DFT code, 2 runs (105 to 120 atoms): 101 to 258 s each on 16 vCPUs (Intel Xeon).", "HSE06 band edges of CaMg₂Sb₂, at listed points and over the zone, in our DFT code (5 atoms): 18 s on 16 vCPUs (AMD EPYC).", "HSE06 band edges of CrGeTe₃, at listed points and over the zone, in our DFT code (10 atoms): 70 s on 16 vCPUs (AMD EPYC).", "HSE06 band edges of CrGeTe₃ over the zone, without and with spin–orbit coupling, each started from r²SCAN, in our DFT code (10 atoms): 4,321 s on 16 vCPUs (Intel Xeon)."]}